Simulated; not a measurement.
{"film": "amorphous Ga–Zn oxide (Ga:Zn = 1:5)", "defect": "one added O", "series": "Added O atoms in amorphous Ga–Zn oxide (Ga:Zn = 1:5), from site to site", "method": "Plane-wave PAW DFT in our DFT code, at the one k-point (¼, ¼, ¼) and at the film's own fixed lattice. r²SCAN found the structures, with the middle of a smooth cutoff at 330 eV in the searches and then at 540 eV. HSE06, DD-PBE0 and HISS are single points at those structures, at 510 eV. DD-PBE0 has 1/ε∞ = 0.288 of exact exchange, by the film's calculated ε∞, and HISS is a double range-separated hybrid. An even number of electrons was relaxed without spin, and then tested for a lower magnetic state in r²SCAN, but in the hybrids only at a peroxide's saddles with a narrow gap. \"HSE06, relaxed\" is no single point, but has each structure converged again in HSE06. At each charge DFT relaxed starting structures about the site. Where a first round of those gave a form of the wanted sort, with an even number of electrons, a learned potential proposed more. The lowest form of that sort was taken, which needn't be the lowest in the cell. Where hops were searched, it then settled, step by step, into any lower minimum that it reaches with its charge kept, either over less than 0.2 eV or, if that minimum is no hop away, by a way no higher than its lowest hop. The film wasn't annealed about it. At −2 the added O is an oxide ion like the rest, and is taken to be the one that is left over when all O are matched to the perfect film's sites by the least movement. At 0 two O are bonded, as a peroxide. The first starts lay within about 3.5 Å of the chosen O, and were followed wherever they relaxed to. The charge −1, which has one hole within 4.2 Å of the added O, was searched from their forms. A single hole counts as trapped if two atoms have at least 0.45 of its spin in r²SCAN, by Hirshfeld's moments. r²SCAN tends to spread a hole, and to distort the film too little about it. It may find none where a hybrid would, and the hybrids' single points may bind one too weakly. That, or a missed form, would make the correlation energy U too low. So a hole was also relaxed in HSE06 directly, with the metals pushed back from one O near the defect, and the spin set there. It began from r²SCAN's lowest minimum, or from the form with no hole, and r²SCAN's starts may include its result. In \"HSE06, relaxed\", levels and comparisons between sites take the lower of the two forms, unless that hole went over 4.2 Å away. Where it's over 0.1 eV the lower, those comparisons leave out the other methods' values that involve this charge, as a film's means always do. They leave out those values in every method where HSE06's hole didn't stay at the defect, and r²SCAN's lies over 0.2 eV above one that spread or went elsewhere. A hop moves the defect by over 1.5 Å, or changes which anions are bonded to each other. It keeps its charge all the way, and in r²SCAN has a barrier back of at least 0.15 eV. Ways on which the charge leaves for a band weren't aimed at, and don't count. An oxide ion often moves by pushing on the next, so any O within 3 Å of it may make that move. But where the spare's own place moves no more than 1.5 Å, it's called a rearrangement, and isn't ranked among the ion's hops. A peroxide's paths were searched without spin, so a lower one on which its two holes part would be missed. A hop's barrier is r²SCAN's highest saddle over the start, with no zero-point energy or correction for images. Where it has several, those within 0.1 eV of that one were tested too, and some lower ones, as where its prefactor is large. So was every saddle at which a peroxide's bond is over 1.6 Å long, or shared with a third O, as the hybrids raise those. Its rate adds the waiting time over any of them that lengthens the wait by a quarter or more in some method. An untested one may still be the slowest. A rate is along that one way, and counts no time in any minimum but the start. A hop's end may fall further. A single hop may be undone, so these aren't the activation energies of diffusion. Climbing-image nudged elastic bands (NEBs) ran towards the likeliest neighbouring minima. A saddle was sought at each hump, and any that converged was relaxed down both sides, until saddles, or NEBs with no hump, joined the two ends, or a few rounds had run. The lowest hops found are given, with each sort of end in turn. Rates are from harmonic transition-state theory with quantum modes and no thermal expansion, times Skodje and Truhlar's tunnelling factor for a parabolic barrier. A prefactor is one saddle's rate divided by exp(−barrier/kT), so it includes the zero-point energy, which the barrier leaves out. Every method's rate has r²SCAN's prefactor, in which any other mode within 15 cm⁻¹ of zero counts as 15. The modes are the whole cell's, at the lower cutoff. Structures and charges are r²SCAN's. A way that was still unjoined after a few rounds of NEBs was dropped, unless those put it under every joined hop, in which case more were run. In, Ga and Zn count as bonded to O, F or N within 2.65, 2.35 and 2.5 Å, and to Cl within 0.35 more. Two anions are bonded within 2.1 Å, or 2.3 with Cl. A metal's count of O leaves out an added O₂. Its bond to O is broken or made if it passes that length by 0.15 Å on both sides.", "film's_making": "The film is modelled by 7 cubic, periodic and stoichiometric cells of 150 atoms, with no surface and no hydrogen of their own. A learned potential cooled each from a melt, at 30 K/ps from 1,900 to 700 K, at no pressure. Most compositions were cooled more slowly, but those like this one then tend to crystallise. 1 more of this film's cells was dropped for beginning to crystallise. r²SCAN relaxed the cells to zero pressure, though a cube keeps a shear stress of about 1 GPa, and aged them: it put a vacancy (neutral, and +2) or a proton at each O, or a hydride beside each metal atom, relaxed, undid that and relaxed again, and kept any form that was over 0.04 eV lower with no O–O or metal–metal bond. A wider search can still find lower ones. A sputtered or ALD film isn't made so, and its structure may differ.", "known_errors": "At 14 sites of seven such defects in two compositions, r²SCAN's search was repeated with about twice the starts and paths. Two, of F and Cl in an O's place, found lower starts and hadn't ended. Of the others' 14 lowest barriers, eight stayed within 0.05 eV, and six fell, by 3 to 23%, so a lower hop is often missed. Converged again in cells four times as large, in r²SCAN at the lower cutoff, 13 barriers moved by 0.06 eV (root mean square; 4% of their mean), and one of them by about 20%. Another, which moves 26 atoms, didn't converge there. At the same structures, 94 r²SCAN barriers, none of them O₂'s, differed in VASP by 0.05 eV (root mean square; 4% of their mean), and the oxide ion's by 9%. Against the RPA at the same structures, 131 barriers of F, Cl, N₂ and the oxide ion differed by 8% in r²SCAN, 4% in HSE06, 5% in DD-PBE0 and 14% in HISS (root mean squares, over their mean of 1.3 eV). But 31 of a peroxide were on average 5% under the RPA's in r²SCAN, and 28% over it in HSE06, 33% in DD-PBE0 and 55% in HISS. These defects' prefactors weren't tested, and nor was the harmonic approximation.", "lab_check": "We know of no measured barrier or rate that is surely this defect's, so these values are unchecked.", "cell": {"atoms": "Ga12 Zn60 O78", "side_Å": 12.41, "film's_density_g/cm³": 5.27}, "site": "cell 3, site 84, an O that was chosen at random, apart from its cell's others", "charges": [{"charge": "−2", "start": {"it_is": "an oxide ion", "its_anions": [{"atom": "O", "its_metals_(and_how_many_O_each_has)": "Zn at 1.94 Å (4 O), Zn at 1.94 Å (4 O), Zn at 2.01 Å (4 O), Zn at 2.02 Å (4 O)", "Bader_charge_e": -1.27}]}, "other_charges'_lowest_forms,_with_electrons_at_the_conduction_edge": {"0": {"away_Å": 3.1, "over_this_start,_with_that_move_but_no_barrier_eV": {"r²SCAN": 2.1, "HSE06": 2.5, "DD-PBE0": 3.44, "HISS": 3.4, "HSE06, relaxed": 2.52}}, "−1": {"away_Å": 4.0, "over_this_start,_with_that_move_but_no_barrier_eV": {"r²SCAN": 1.6, "HSE06": 2.0, "DD-PBE0": 2.51, "HISS": 2.58, "HSE06, relaxed": 2.0}}}, "search": "43 relaxations at neighbouring places, 29 NEBs and 30 saddles, some of which may be the same", "hops": [{"hop": "the spare oxide ion moves on", "the_spare's_place_moves,_whichever_O_takes_it,_by_Å": 6.27, "saddles_on_the_way": 2, "film's_change": {"furthest_move": "O by 1.91 Å", "move_over_0.5_Å": "7 O and 5 Zn", "bonds_broken": "11 Zn–O", "bonds_made": "9 Zn–O"}, "saddle": {"its_unstable_mode_moves_most": "O", "moving_O's_metals": "Ga at 1.86 Å (4 O), Zn at 1.93 Å (5 O), Zn at 2.20 Å (5 O), Zn at 2.31 Å (5 O)", "atoms_within_3.5_Å_of_the_moving_O_xyz": "O 0.00 0.00 0.00; Ga 1.15 1.42 0.38; Zn 0.88 -1.54 -0.76; Zn -1.78 1.19 0.48; Zn -0.01 0.94 -2.11; Zn -0.43 -1.09 2.23; O -0.25 2.44 1.13; O 1.28 -1.85 1.66; O 1.52 1.94 -1.34; O -2.16 -0.11 1.89; O -2.10 1.36 -1.45; O 0.37 -0.96 -2.71; O 2.60 0.88 1.39; O -0.06 -3.30 -0.38", "imaginary_wavenumber_cm⁻¹": 57}, "end": {"it_is": "an oxide ion", "its_anions": [{"atom": "O", "its_metals_(and_how_many_O_each_has)": "Zn at 1.88 Å (4 O), Zn at 1.91 Å (4 O), Zn at 1.98 Å (5 O), Zn at 2.02 Å (5 O)", "Bader_charge_e": -1.27}]}, "end_over_the_start_eV": {"r²SCAN": 0.02, "HSE06": -0.01, "DD-PBE0": 0.02, "HISS": 0.1}, "barrier_eV": {"r²SCAN": 0.9, "HSE06": 0.97, "DD-PBE0": 1.03, "HISS": 1.23, "HSE06, relaxed": 0.97}, "barrier's_range_across_methods": {"eV": 0.33, "percent_of_their_mean": 32}, "repeats": [{"method": "Exact exchange with RPA correlation in our DFT code, on r²SCAN's orbitals, with a screening cutoff of 200 eV and at the same k-point and structures. The program warns of so coarse a mesh, but in one InGaZnO₄ cell a 2×2×2 one moved a level and two barriers of vacancies or H by under 0.01 eV (about 1% of a barrier).", "barrier_eV": 0.94}], "zero-point_change_eV": -0.12, "rates": {"100 °C": {"prefactor_THz": 7000.0, "log10_of_the_rate_per_second": {"r²SCAN": 3.7, "HSE06": 2.7, "DD-PBE0": 1.9, "HISS": -0.8, "HSE06, relaxed": 2.7}, "range_in_decades": 4.5}, "250 °C": {"prefactor_THz": 4700.0, "log10_of_the_rate_per_second": {"r²SCAN": 7.0, "HSE06": 6.3, "DD-PBE0": 5.7, "HISS": 3.8, "HSE06, relaxed": 6.3}, "range_in_decades": 3.2}, "400 °C": {"prefactor_THz": 4000.0, "log10_of_the_rate_per_second": {"r²SCAN": 8.9, "HSE06": 8.3, "DD-PBE0": 7.9, "HISS": 6.4, "HSE06, relaxed": 8.3}, "range_in_decades": 2.5}}, "notes": ["At the end, relaxing in HSE06 led to another structure, with a move of 0.7 Å, so that has no value.", "Its prefactor is unusually large, as the modes are much softer at the saddle. The harmonic rate may be too high, or another of its saddles may limit it."]}, {"hop": "the spare oxide ion moves on", "the_spare's_place_moves,_whichever_O_takes_it,_by_Å": 1.53, "saddles_on_the_way": 4, "film's_change": {"furthest_move": "O by 1.59 Å", "move_over_0.5_Å": "12 O and 10 Zn", "bonds_broken": "10 Zn–O", "bonds_made": "3 Ga–O and 8 Zn–O"}, "saddle": {"its_unstable_mode_moves_most": "O", "moving_O's_metals": "Zn at 1.90 Å (3 O), Zn at 1.94 Å (4 O), Zn at 2.03 Å (4 O)", "atoms_within_3.5_Å_of_the_moving_O_xyz": "O 0.00 0.00 0.00; Zn -0.31 -0.57 -1.78; Zn 1.55 -0.81 0.85; Zn -1.70 1.10 0.08; Zn -0.97 -0.68 2.28; Zn 1.07 1.91 -1.46; O -1.21 1.29 2.02; O -0.83 2.28 -1.24; O -2.04 -1.18 -1.45; O 2.29 0.87 1.50; O 0.59 -2.02 2.09; O 1.15 0.19 -2.75; O 2.16 -1.91 -0.81; Zn 0.40 2.46 1.80; Ga -2.21 -2.43 -0.13; O -2.50 -1.61 1.48; Zn 0.72 -3.01 -1.50; O 1.12 3.26 0.15", "imaginary_wavenumber_cm⁻¹": 129}, "end": {"it_is": "an oxide ion", "its_anions": [{"atom": "O", "its_metals_(and_how_many_O_each_has)": "Zn at 1.93 Å (4 O), Zn at 2.04 Å (4 O), Ga at 2.12 Å (5 O), Zn at 2.14 Å (4 O), Zn at 2.17 Å (5 O)", "Bader_charge_e": -1.31}]}, "end_over_the_start_eV": {"r²SCAN": 0.65, "HSE06": 0.69, "DD-PBE0": 0.78, "HISS": 1.06, "HSE06, relaxed": 0.69}, "barrier_eV": {"r²SCAN": 1.09, "HSE06": 1.16, "DD-PBE0": 1.23, "HISS": 1.4, "HSE06, relaxed": 1.16}, "barrier's_range_across_methods": {"eV": 0.31, "percent_of_their_mean": 25}, "zero-point_change_eV": -0.08, "rates": {"100 °C": {"prefactor_THz": 580.0, "log10_of_the_rate_per_second": {"r²SCAN": 0.1, "HSE06": -0.9, "DD-PBE0": -1.8, "HISS": -4.1, "HSE06, relaxed": -0.9}, "range_in_decades": 4.2}, "250 °C": {"prefactor_THz": 440.0, "log10_of_the_rate_per_second": {"r²SCAN": 4.2, "HSE06": 3.5, "DD-PBE0": 2.8, "HISS": 1.2, "HSE06, relaxed": 3.5}, "range_in_decades": 3.0}, "400 °C": {"prefactor_THz": 390.0, "log10_of_the_rate_per_second": {"r²SCAN": 6.4, "HSE06": 5.9, "DD-PBE0": 5.4, "HISS": 4.1, "HSE06, relaxed": 5.9}, "range_in_decades": 2.3}}, "notes": ["Much of the cell rearranges on the way, so its barrier and prefactor may depend strongly on the cell's size."]}], "barriers_of_the_other_hops_that_were_found,_in_r²SCAN_at_the_lower_cutoff_eV": [1.09, 1.18, 1.46, 1.47], "notes": ["While its hops were searched, it settled 0.10 eV under the first search's lowest form, in r²SCAN, and they start from there."]}, {"charge": "0", "start": {"it_is": "a peroxide ion", "bonds": ["O–O at 1.512 Å"], "its_anions": [{"atom": "O", "its_metals_(and_how_many_O_each_has)": "Zn at 1.93 Å (4 O), Zn at 2.08 Å (4 O)", "Bader_charge_e": -0.68}, {"atom": "O", "its_metals_(and_how_many_O_each_has)": "Zn at 1.94 Å (4 O), Zn at 1.98 Å (5 O)", "Bader_charge_e": -0.73}]}, "other_charges'_lowest_forms,_with_electrons_at_the_conduction_edge": {"−1": {"away_Å": 1.2, "over_this_start,_with_that_move_but_no_barrier_eV": {"r²SCAN": -0.5, "HSE06": -0.5, "DD-PBE0": -0.93, "HISS": -0.82, "HSE06, relaxed": -0.52}}, "−2": {"away_Å": 3.1, "over_this_start,_with_that_move_but_no_barrier_eV": {"r²SCAN": -2.1, "HSE06": -2.5, "DD-PBE0": -3.44, "HISS": -3.4, "HSE06, relaxed": -2.52}}}, "search": "36 relaxations at neighbouring places, 12 NEBs and 14 saddles, some of which may be the same", "hops": [{"hop": "the O–O bond passes to another pair of O", "saddles_on_the_way": 1, "film's_change": {"furthest_move": "O by 2.22 Å", "move_over_0.5_Å": "2 O", "bonds_broken": "1 Zn–O", "bonds_made": "2 Zn–O"}, "saddle": {"its_unstable_mode_moves_most": "O", "bonds": ["O–O at 2.057 Å", "O–O at 1.967 Å"], "its_anions": [{"atom": "O", "its_metals_(and_how_many_O_each_has)": "Zn at 1.92 Å (4 O), Zn at 1.99 Å (5 O), Zn at 2.07 Å (4 O)", "Bader_charge_e": -1.04}, {"atom": "O", "its_metals_(and_how_many_O_each_has)": "Zn at 1.92 Å (4 O), Zn at 1.94 Å (4 O), Zn at 1.96 Å (4 O)", "Bader_charge_e": -1.03}, {"atom": "O", "its_metals_(and_how_many_O_each_has)": "Zn at 1.91 Å (4 O), Zn at 2.21 Å (5 O)", "Bader_charge_e": -0.7}], "moving_O's_metals": "Zn at 1.91 Å (4 O), Zn at 2.21 Å (5 O)", "atoms_within_3.5_Å_of_the_moving_O_xyz": "O 0.00 0.00 0.00; Zn -0.03 1.90 0.10; O 1.96 -0.16 -0.12; O -2.02 0.30 0.25; Zn -1.40 -1.50 0.81; Zn 1.78 0.37 1.75; Zn 1.60 -2.02 -0.43; Zn -2.35 0.23 -1.64; O 0.13 -2.83 0.51; O 0.75 2.50 -1.60; O 0.96 -1.10 2.79; O 1.02 2.29 1.92; O -1.22 1.33 -2.81; Zn -2.31 1.78 1.67", "imaginary_wavenumber_cm⁻¹": 254}, "end": {"it_is": "a peroxide ion", "bonds": ["O–O at 1.511 Å"], "its_anions": [{"atom": "O", "its_metals_(and_how_many_O_each_has)": "Zn at 2.00 Å (5 O), Zn at 2.02 Å (4 O), Zn at 2.03 Å (4 O)", "Bader_charge_e": -0.76}, {"atom": "O", "its_metals_(and_how_many_O_each_has)": "Zn at 2.08 Å (5 O), Zn at 2.17 Å (5 O), Zn at 2.49 Å (5 O)", "Bader_charge_e": -0.67}]}, "end_over_the_start_eV": {"r²SCAN": 0.26, "HSE06": 0.32, "DD-PBE0": 0.35, "HISS": 0.43, "HSE06, relaxed": 0.32}, "barrier_eV": {"r²SCAN": 0.93, "HSE06": 1.4, "DD-PBE0": 1.5, "HISS": 1.74, "HSE06, relaxed": 1.37}, "barrier's_range_across_methods": {"eV": 0.82, "percent_of_their_mean": 59}, "repeats": [{"method": "Exact exchange with RPA correlation in our DFT code, on r²SCAN's orbitals, with a screening cutoff of 200 eV and at the same k-point and structures. The program warns of so coarse a mesh, but in one InGaZnO₄ cell a 2×2×2 one moved a level and two barriers of vacancies or H by under 0.01 eV (about 1% of a barrier).", "barrier_eV": 1.1}], "zero-point_change_eV": -0.04, "rates": {"100 °C": {"prefactor_THz": 13.0, "log10_of_the_rate_per_second": {"r²SCAN": 0.6, "HSE06": -5.8, "DD-PBE0": -7.1, "HISS": -10.4, "HSE06, relaxed": -5.4}, "range_in_decades": 11.0}, "250 °C": {"prefactor_THz": 11.0, "log10_of_the_rate_per_second": {"r²SCAN": 4.1, "HSE06": -0.4, "DD-PBE0": -1.4, "HISS": -3.8, "HSE06, relaxed": -0.2}, "range_in_decades": 7.9}, "400 °C": {"prefactor_THz": 10.0, "log10_of_the_rate_per_second": {"r²SCAN": 6.1, "HSE06": 2.5, "DD-PBE0": 1.8, "HISS": -0.1, "HSE06, relaxed": 2.7}, "range_in_decades": 6.1}}}], "barriers_of_the_other_hops_that_were_found,_in_r²SCAN_at_the_lower_cutoff_eV": [1.06, 1.38, 1.55, 1.58, 1.84, 1.87, 2.05], "notes": ["In r²SCAN, HSE06, DD-PBE0, HISS and relaxed HSE06, another charge's lowest form lies under the top of every hop that was found, so it may sooner change its charge in a film that has free electrons. Doing so in place may take more."]}], "note_on_the_runs": "A run of rough relaxations has up to four, with the time of all and the steps of the longest.", "run_times": ["rough r²SCAN relaxations of a search, in our DFT code, 21 runs (151 atoms): 185 to 1,226 s each on 4 vCPUs (AMD EPYC, Intel Xeon).", "rough r²SCAN bands, with their saddles and descents, in our DFT code, 41 runs (151 atoms): 117 to 2,049 s each on 4 vCPUs (AMD EPYC, Intel Xeon).", "r²SCAN saddle search and single point, in our DFT code, 3 runs (151 atoms): 231 to 564 s each on 8 vCPUs (Intel Xeon).", "single points in HSE06, DD-PBE0, HISS, with the search for lower states, in our DFT code, 6 runs (151 atoms): 38 to 66 s each on one H100.", "HSE06 saddle search and single point, in our DFT code, 3 runs (151 atoms): 25 to 44 s each on one H100.", "r²SCAN relaxation and single point, in our DFT code, 3 runs (151 atoms): 341 to 637 s each on 8 vCPUs (Intel Xeon).", "HSE06 relaxation and single point, in our DFT code, 3 runs (151 atoms): 20 to 25 s each on one H100.", "the whole cell's rough r²SCAN force constants, by finite differences, in our DFT code, 5 runs (151 atoms): 134 to 269 s each on one H100.", "single point with r²SCAN, then the RPA, in our DFT code, 4 runs (151 atoms): 70 to 82 s each on one H100."]}